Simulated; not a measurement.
{"formula": "CaSi6N8", "space_group": "Imm2", "property": "Pockels effect", "method": {"name": "r²SCAN perturbation theory for χ⁽²⁾, the Raman tensors, the Born charges and the vibrations at Γ, in a clamped cell at 0 K and at low optical frequency", "program": "The DFT code, with our own scripts for combining those by Veithen, Gonze and Ghosez's formula", "known_error": "The error of these figures isn't known, since our tests against measurement counted no such run."}, "notes": ["The remaining notes are on the crystal's structure and ground state.", "The gap in r²SCAN is typically 20 to 30% too narrow, by our tests."], "structure": {"cell": {"a": 7.905, "b": 9.228, "c": 4.811}, "sites": [["Ca", "2a", 0, 0, 0], ["Si", "4d", 0, 0.3723, 0.4397], ["Si", "8e", 0.2025, 0.3386, 0.9307], ["N", "4c", 0.2112, 0, 0.3553], ["N", "4d", 0, 0.3154, 0.7854], ["N", "8e", 0.1803, 0.3016, 0.2839]], "relaxed_in": "r²SCAN", "starting_structure": "a guess, made by putting other elements into another crystal's structure, and relaxing or resizing it with learned potentials"}, "values": {"largest_r_pm_per_V": null, "largest_n3r_pm_per_V": null, "largest_n3r_over_the_permittivity_along_the_field_pm_per_V": null}, "ground_state": {"method": "r²SCAN", "program": "dft", "energy_above_hull_meV_per_atom": 43, "magnetic_order": "none"}, "notes_on_the_results": {"notes": ["This run failed a check, so its figures are only in these notes, as calculated, and aren't given as values. The clamped permittivity, which follows the same vibrations, rests on a polar vibration so soft, at 26 cm⁻¹, that a small error in the forces would change it by more than a fifth. That vibration's kinetic energy is 86% Ca. The polar vibrations' springs are so weak, above all that of the one at 26 cm⁻¹, that an error of 0.06 eV/Å² in the force constants could change the result by more than a quarter.", "The electrons' response keeps r²SCAN's own gap, which is about 3.7 eV on its k-mesh, though a mesh can miss the band edges. The cell is clamped, as above its acoustic resonances, so the part that a piezoelectric strain adds is left out.", "r in pm/V, with its electrons' and its ions' parts in brackets, and x, y and z along a, b and c: r₄₂ = +12.7 (+0.40, +12.3), r₂₃ = +1.93 (+0.42, +1.52), r₃₃ = +1.55 (−0.56, +2.11), r₁₃ = +0.82 (−0.06, +0.88), r₅₁ = −0.50 (−0.06, −0.44), and symmetry gives the rest.", "The largest coefficient for any polarisation of the light and direction of the field is 12.9 pm/V, for light polarised at θ = 45° from z and φ = 90° from x, and a field at θ = 82° from z and φ = 90° from x. The clamped permittivity along that field is 118.", "Of that coefficient, taken as positive, the electrons give +0.38 pm/V and the ions +12.5. The ions' largest part comes from the vibration at 26 cm⁻¹ (+12.4 pm/V, with its kinetic energy 86% on Ca). With the force constants stiffer by an assumed error of 0.06 eV/Å², the largest r would be about 7.63 pm/V. With them as much softer, it could change far more.", "The electrons' refractive index n at low frequency is 2.051 for light polarised along a, 2.047 along b and 2.096 along c. A field E changes the refractive index n by −n³rE/2.", "The product n³r reaches 114 pm/V, for about the same light and field as r.", "The ratio of n³r to the clamped permittivity along the field reaches 2.46 pm/V, for light polarised at θ = 45° from z and φ = 90° from x, and a field at θ = 12° from z and φ = 90° from x. There n is 2.070, the clamped permittivity is 15.6, and r is 4.32 pm/V, of which the electrons give +0.02 pm/V and the ions +4.30. The ions' largest parts come from the vibrations at 26 cm⁻¹ (+2.56 pm/V, with its kinetic energy 86% on Ca) and 123 cm⁻¹ (+1.68 pm/V, with 81% on Ca and 11% on N). With the force constants stiffer by an assumed error of 0.06 eV/Å², the r in the largest n³r over the permittivity would be about 3.19 pm/V. With them as much softer, it could change far more."]}, "run_times": {"this_property": ["r²SCAN DFPT Raman tensors and χ⁽²⁾ with their ground state (15 atoms, 24 k-points, 81-point k-mesh for the density and further k-points of its own for the field's response): 71 s on 16 vCPUs (Intel Xeon).", "r²SCAN DFPT Γ-point phonons, permittivity and Born charges with their ground state (15 atoms, 72 k-points, further k-points of its own for the field's response): 13 s on 16 vCPUs (AMD EPYC).", "Together these used 22 vCPU-minutes."]}}